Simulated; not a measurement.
{"series": "Adsorption of CF2 on hydroxylated HfO₂, beyond DFT", "what_changes": "its form and face", "about": "These values are gathered from the members' own records, and the series may have further members that aren't given here. A pair of members is compared in the methods that have both. The methods disagree on it if two put it in opposite orders, each by more than any stated margin, and it's otherwise too close to tell if one is within that margin. Signs are counted likewise. A percentage is null where the mean size is within the margin. Agreement between methods doesn't show that they're right.", "quantities": [{"quantity": "adsorption energy, in eV", "methods_and_checks": ["Plane-wave PAW DFT, with one adsorbate in a periodic slab's cell. A learned potential proposed the poses, r²SCAN+rVV10 relaxed the best, and the other functionals took its lowest structure, which they relaxed again on metals and left as it was elsewhere, so another form may be lower in them. Each value is for the lowest structure found in which the adsorbate stays whole, counted from the clean slab and the free adsorbate, and is negative for binding. A member that reacted in every start, or in effect in its lowest structure, is missing. Reactions weren't searched for and no barrier was calculated, so a member with no remark on a lower product may be only metastable too. Members can also differ in their cell, as each one's coverage shows, and unlike surfaces in their slab's thickness and in how fully they're ended. The methods beyond DFT are single points on r²SCAN+rVV10's structures. The RPA takes the whole slab and PBEsol's orbitals, and rSE adds renormalised single excitations. A CCSD(T)-corrected value is RPA+rSE's on the slab, or failing that r²SCAN+rVV10's, plus CCSD(T)'s difference from it on a capped cluster."], "members": [{"member": "hydroxylated monoclinic HfO₂(-111), with 2.3 terminal OH and 2.3 bridging OH per nm²", "note": "0.8 per nm²; C bonded to the surface's Hf at 2.35 Å, with 1 Hf–O bond of the slab opened; the search also met a lower product of a reaction, at -2.97 eV in r²SCAN+rVV10; in r²SCAN+rVV10 its class is unchecked against measurements; in RPA+rSE its class is unchecked against measurements", "RPA+rSE": -1.36, "RPA": -1.28, "r²SCAN+rVV10": -1.73, "rev-vdW-DF2": -1.45, "RPBE-D3": -1.11, "HSE06-D3": -1.63, "ωB97M-V": -1.55}, {"member": "amorphous HfO₂ with 6.7 OH per nm²", "note": "0.8 per nm²; C bonded to the surface's Hf at 2.34 Å, with 1 C–F bond much stretched, with 1 Hf–O bond of the slab opened, reaching below the outermost atoms; the search also met a lower product of a reaction, at -3.08 eV in r²SCAN+rVV10; in r²SCAN+rVV10 its class is unchecked against measurements; its own record has a doubt; in RPA+rSE its class is unchecked against measurements", "RPA+rSE": -1.3, "RPA": -1.27, "r²SCAN+rVV10": -1.76, "rev-vdW-DF2": -1.44, "RPBE-D3": -1.03, "HSE06-D3": -1.65, "ωB97M-V": -1.5}], "agreement": {"margin": 0.05, "all methods": {"on_each_member's_sign": {"agree": 2, "disagree": 0}, "on_each_pair's_order": {"agree": 0, "disagree": 0, "too_close_to_tell": 1}}, "RPA against RPA+rSE": {"on_each_member's_sign": {"agree": 2, "disagree": 0}, "on_each_pair's_order": {"agree": 0, "disagree": 0, "too_close_to_tell": 1}, "mean_difference": 0.055, "mean_absolute_difference_as_percent_of_the_mean_size": 4.1, "mean_absolute_difference_in_changes_between_members_as_percent_of_their_mean_size": 83.3}, "r²SCAN+rVV10 against RPA+rSE": {"on_each_member's_sign": {"agree": 2, "disagree": 0}, "on_each_pair's_order": {"agree": 0, "disagree": 0, "too_close_to_tell": 1}, "mean_difference": -0.415, "mean_absolute_difference_as_percent_of_the_mean_size": 31.2, "mean_absolute_difference_in_changes_between_members_as_percent_of_their_mean_size": 150.0}, "rev-vdW-DF2 against RPA+rSE": {"on_each_member's_sign": {"agree": 2, "disagree": 0}, "on_each_pair's_order": {"agree": 0, "disagree": 0, "too_close_to_tell": 1}, "mean_difference": -0.115, "mean_absolute_difference_as_percent_of_the_mean_size": 8.6, "mean_absolute_difference_in_changes_between_members_as_percent_of_their_mean_size": 83.3}, "RPBE-D3 against RPA+rSE": {"on_each_member's_sign": {"agree": 2, "disagree": 0}, "on_each_pair's_order": {"agree": 1, "disagree": 0}, "mean_difference": 0.26, "mean_absolute_difference_as_percent_of_the_mean_size": 19.5, "mean_absolute_difference_in_changes_between_members_as_percent_of_their_mean_size": 33.3}, "HSE06-D3 against RPA+rSE": {"on_each_member's_sign": {"agree": 2, "disagree": 0}, "on_each_pair's_order": {"agree": 0, "disagree": 0, "too_close_to_tell": 1}, "mean_difference": -0.31, "mean_absolute_difference_as_percent_of_the_mean_size": 23.3, "mean_absolute_difference_in_changes_between_members_as_percent_of_their_mean_size": 133.3}, "ωB97M-V against RPA+rSE": {"on_each_member's_sign": {"agree": 2, "disagree": 0}, "on_each_pair's_order": {"agree": 0, "disagree": 0, "too_close_to_tell": 1}, "mean_difference": -0.195, "mean_absolute_difference_as_percent_of_the_mean_size": 14.7, "mean_absolute_difference_in_changes_between_members_as_percent_of_their_mean_size": 16.7}}}]}